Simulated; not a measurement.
{"formula": "Ni14ZnIn", "space_group": "Amm2", "property": "magnetocrystalline anisotropy and orbital moments", "method": {"name": "r²SCAN with spin–orbit coupling, in the projected form, by second variation, summed by tetrahedra, without the spins' canting", "program": "dft", "known_error": "On 20 ferromagnetic metals in our tests, given their measured structures and orders, it had the measured easy direction for 16 and the anisotropy constant within a factor of two for 10, but another order can reverse its sign. r²SCAN has no unique form for spins that can tilt. On 60 random magnets with small cells, in the DFT code but with smearing, older PAW data and coarser k-meshes, the spin–orbit part in its multicollinear form, which we trust less, differed from the projected form's by a median of 21%, and had the other sign for 6."}, "notes": ["The anisotropy field is 2K/M, the magnetic hardness is √(K/μ₀M²), and the bound on the energy product is for a coercivity as large as that field.", "The anisotropy is for 0 K, and includes the dipolar energy. We haven't tested the orbital moments against measurements.", "An element's sites are numbered as they come in the structure.", "The remaining notes are on the crystal's structure and ground state.", "r²SCAN can give a metal moments that are too large, or that the real one lacks, and can choose the wrong order."], "structure": {"cell": {"a": 8.206, "b": 5.076, "c": 8.635}, "sites": [["Ni", "2a", 0, 0, 0.0002], ["Ni", "2a", 0, 0, 0.5001], ["Ni", "4c", 0.2475, 0, 0.1669], ["Ni", "4c", 0.241, 0, 0.6651], ["Ni", "4d", 0, 0.2511, 0.7483], ["Ni", "4e", 0.5, 0.2507, 0.0878], ["Ni", "8f", 0.2392, 0.2544, 0.9192], ["Zn", "2b", 0.5, 0, 0.34], ["In", "2b", 0.5, 0, 0.8388]], "relaxed_in": "r²SCAN", "starting_structure": "a guess, made by putting other elements into a known structure and scaling its cell"}, "values": {"anisotropy_constant_MJ_per_m3": 0.29, "anisotropy_energy_meV_per_magnetic_atom": 0.027, "easy_axis": "c", "hard_axis": "a", "direction_is_clear_of_the_k_point_error": true, "anisotropy_field_T": 1.3, "magnetic_hardness_parameter": 1.07, "bound_on_the_energy_product_kJ_per_m3": 64, "spin_magnetisation_T": 0.57, "orbital_moments_μB": {"spins along c": {"Ni1": 0.058, "Ni2": 0.056, "Ni3": 0.059, "Ni4": 0.054, "Ni5": 0.052, "Ni6": 0.024, "Ni7": 0.047}, "spins along b": {"Ni1": 0.06, "Ni2": 0.06, "Ni3": 0.056, "Ni4": 0.053, "Ni5": 0.047, "Ni6": 0.018, "Ni7": 0.042}}}, "ground_state": {"method": "r²SCAN", "program": "dft", "energy_above_hull_meV_per_atom": 91, "magnetic_order": "ferromagnetic"}, "notes_on_the_results": {"notes": ["Spin–orbit coupling is added to the collinear state by second variation. In r²SCAN the spin moments within atomic spheres are Ni1 0.83, Ni2 0.82, Ni3 0.77, Ni4 0.75, Ni5 0.82, Ni6 0.35, Ni7 0.66 μB. The magnetic atoms are taken to be those of Ni1, Ni2, Ni3, Ni4, Ni5 and Ni7.", "The easiest direction is c. Spins along b cost 0.0275 meV per magnetic atom more, and along a, the hardest, 0.0553. The barrier between the first two is K = 0.294 MJ/m³, to within about 0.038 from the k-points and how they are summed.", "In meV per magnetic atom, the energy along b less that along c is made of +0.0263 from spin–orbit coupling in second variation with smearing, +0.0014 from removing the smearing and −0.0002 from the dipolar fields between the atoms (without a sample's shape). Half the change in each element's spin–orbit energy is Ni +0.0241, Zn +0.0007, In +0.0011. That splits what two elements cause together equally between them, and would add up to the first part if second order were exact.", "Orbital moments are means over a site's atoms, projected on orthogonalised (Löwdin) atomic orbitals, in second variation, and positive where parallel to the atom's spin.", "The dipolar part is summed over the spin density of the run without spin–orbit coupling. It leaves out each atom's field on itself, taking an atom to be all the points that lie nearest to it. With touching spheres as the atoms, it would be −0.0001 meV per magnetic atom, in place of −0.0002.", "In its projected form, r²SCAN sees the spin density only along the direction that is being tested, so a tilt of the spins away from that direction has no exchange field. Symmetry lets the spins cant when they lie along some of these directions. The projected form leaves out the energy of that canting, which can exceed the whole anisotropy, and reverse its sign.", "The finest k-mesh has 6,912 points. The directions' energies are summed on it by tetrahedra, which have no smearing but converge more slowly with the k-mesh. The density, the spin and orbital moments and the elements' shares have a Gaussian smearing of 0.1 eV. The PAW data and the cutoff, of 528 eV, are the defaults of the DFT code."]}, "run_times": {"this_property": ["r²SCAN single point (16 atoms, 256 k-points, spin-polarised): 5.0 min on 8 vCPUs (Intel Xeon).", "NumPy and SciPy, dipolar sum over the spin density: 22 s on 8 vCPUs (Intel Xeon).", "r²SCAN single point with force-theorem magnetic anisotropy, continued from the converged state, 2 runs (16 atoms, 256 k-points, spin-polarised): 19 min (2,048-point k-mesh for the non-self-consistent bands) and 37 min (6,912-point k-mesh for the non-self-consistent bands) on 8 vCPUs (Intel Xeon).", "Together these used 8.2 vCPU-hours."]}}